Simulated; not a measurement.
{"formula": "K2MnAuS4", "space_group": "Fddd", "property": "magnetic ground state among collinear orders", "method": {"name": "r²SCAN+rVV10", "program": "dft", "known_error": "On metals of V to Ni other than oxides and halides in our tests, it told rightly whether a magnet has a net moment or is an antiferromagnet in 82 of 96, made strong magnets' net moments 14% too large on average, and gave moments to 13 of 22 that have no magnetic order. Its competing phases and elements may have used any of our builds. Put on one zero, their energies agreed within 0.13 meV per atom in nine of ten, but about one magnetic run in fifty ended in another state."}, "notes": ["The moments are spins alone, and a site's is that within a sphere whose radius is about 0.4 of its atom's shortest bond.", "The values with spin–orbit coupling rest on a further run, with no atom moved and the spins started along c. All the others leave it out.", "The polarisation is averaged over about 0.1 eV.", "Moments that are too large can reverse the polarisation's sign, as they do in iron.", "In our tests, without rVV10, r²SCAN made most magnetic metals' net moments too large, a few by over half. A weak moment can be several times too large, and even a large one may not be real."], "caution": "Some of these results are doubtful; see the notes after them.", "structure": {"origin_choice": 2, "cell": {"a": 5.714, "b": 12.601, "c": 22.022}, "sites": [["K", "16g", 0.125, 0.125, 0.3052], ["Au", "8a", 0.125, 0.125, 0.125], ["Mn", "8b", 0.125, 0.125, 0.625], ["S", "32h", 0.0843, 0.2746, 0.8171]], "relaxed_in": "r²SCAN+rVV10", "starting_structure": "a guess, made by putting other elements into a known structure and scaling its cell"}, "values": {"magnetic_order": "ferromagnetic", "kind_of_order_is_decided_in_this_method": false, "net_moment_μB_per_formula_unit": 2.01, "magnetisation_T": 0.12, "site_moments_μB": {"Au": -0.07, "Mn": 2.26, "S": -0.07}, "with_spin_orbit": {"sizes_of_spin_moments_μB": {"Mn": 2.26}, "net_spin_moment_μB_per_formula_unit": 2.02}, "without_it_on_the_same_k_points": {"sizes_of_spin_moments_μB": {"Mn": 2.25}, "net_spin_moment_μB_per_formula_unit": 2.01}, "list_of_orders": [{"order": "parallel spins", "energy_meV_per_magnetic_atom": 0}, {"order": "spins opposed in all of the Mn–Mn pairs at 5.71 Å, 1/4 at 6.50 Å and half at 6.92 Å", "energy_meV_per_magnetic_atom": 1.2}, {"order": "spins opposed in all of the Mn–Mn pairs at 5.71 Å, half at 6.50 Å and half at 6.92 Å", "energy_meV_per_magnetic_atom": 8.0}, {"order": "spins opposed in none of the Mn–Mn pairs at 5.71 Å, half at 6.50 Å and none at 6.92 Å", "energy_meV_per_magnetic_atom": 8.3}]}, "ground_state": {"method": "r²SCAN+rVV10", "program": "dft", "energy_above_hull_meV_per_atom": 166}, "notes_on_the_results": {"notes": ["By their coarse meshes of k-points, the list's energies can be several meV off.", "The magnetic order is undecided, since the lowest states are too close to rank with confidence. One of them has opposed spins and no net moment, and the values are for another.", "This is the lowest state found from 13 collinear starts. The list's distances and energies, per Mn, are from rougher runs with fewer k-points, on the structure relaxed from parallel spins. With the full k-points, and relaxed only where that promised a gain, the best other state lies 1.1 meV per Mn higher. The gap depends on the order: in r²SCAN+rVV10 and on the same k-points, another state, with opposed spins and no net moment, has a gap of 0.23 eV. The list leaves out further states, from +10.3 up.", "It isn't a half-metal: the minority spin has a gap of 1.24 eV, but the bands that touch have opposite spins.", "The ground state's bands, in r²SCAN+rVV10, touch or overlap only slightly, and that functional can close a real gap."]}}